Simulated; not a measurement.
{"series": "Thermal ALD on CoAl(110) from Co(CO)3(NO)", "what_changes": "the co-reactant", "about": "These values are gathered from the members' own records, and the series may have further members that aren't given here. A pair of members is compared in the methods that have both. The methods disagree on it if two put it in opposite orders, each by more than any stated margin, and it's otherwise too close to tell if one is within that margin. Signs are counted likewise. A percentage is null where the mean size is within the margin. Agreement between methods doesn't show that they're right.", "quantities": [{"quantity": "the width of the film's window of self-limited growth up to 400 °C, in K (25 for each temperature in it)", "methods_and_checks": ["Our own mean-field simulations of thermal ALD on one face of the film, every 25 °C from 50 to 650 °C, with rate constants from plane-wave DFT: rev-vdW-DF2's structures and vibrations, and each functional's single points. Doses are 10 Pa of the precursor for 2 s and 100 Pa of each co-reactant for 10 s. optB88-vdW is close kin to rev-vdW-DF2, and RPBE has no dispersion, which can give a molecule a false barrier to landing. The model has only the film's own surface and buries free carbon only where a quantity says so, so it can miss the decomposition that ends a real window. It assumes that by-products never return, so that an uphill cycle can run, that a dose of Si or B limits itself, and that just one layer of a compound film can react in a cycle, and mixes freely. It also assumes that H and a co-reactant's own species don't crowd the precursor's, though in DFT's layers they do. Many windows rest on that, so a note gives rev-vdW-DF2's value with shared crowding where it differs. Each cycle has its own list of steps, whose choice can change a carbon-bearing precursor's growth hundreds of times, and decide whether there is any. A full layer can jam, since a step's products need their whole size in it, which can give a false lack of growth. Growth can be very sensitive to those sizes: making one residue 7% smaller cut one cycle's a hundredfold, and giving fragments that differ only in H their own sizes, in place of one, moved some onsets by over 200 K, in several functionals alike. Growth counts as the film's where it's near its composition, the precursor doesn't go on depositing with its residues, and no one foreign solid stays favoured, with over one atom a nm² of its foreign elements on the face, through all the doses (in unlimited growth, the precursor's) of the last cycle, or of most of the last ones where they swing. One usually is after some dose, so a real film may be impure. Growth doesn't count as self-limited where a longer dose of the precursor, or of a co-reactant with Al or Zn, was found to raise the deposit steeply, to several layers. All four functionals put every checked deposition from a halide, a carbonyl or RuO4 too far uphill, by about half of its enthalpy's mean size, so a lack of growth, or etching, may be false even where they agree. This model missed our pass mark against published processes (70% of each outcome right, and temperatures within 50 K, better than guessing their median and 75% in order). So did an earlier version, whose cases guided its changes. It ran at its own doses, on flat faces, and is fitted to no case, but wasn't built blind to any. Growth counted, self-limited or not, at any temperature that the paper tried, unless one foreign solid stayed favoured. The figures are rev-vdW-DF2's. Its new cases are too few for a pass. Of 6 processes that grew the metal, it grew it in 3, but all of those are just old cases with one more dose. In 6 that grew an oxide or a nitride, it grew no metal, but nothing else either. For 7 precursors, its temperatures of decomposition were a mean 219 K from the published ones (42% of the absolute temperature; +162 K with its sign), or 120 K (23%; +40 K) if their carbon can become graphite, against 85 K for guessing their median. Many of the published ones are only upper bounds, and one is disputed. On the old cases, which are no test of the changes, it grew the metal in 19 of the 24 that did (RPBE in 4, and rev-vdW-DF2 in 2 if every adsorbate crowds every other), and wrongly in 3 of the 11 that didn't. It was off by 78 K (16%; +58 K) in 18 lowest reported temperatures of growth, against 47 K for guessing, and by 267 K (50%; +255 K) in 8 of decomposition, or 126 K (24%; +37 K) with graphite, against 86 K. Temperatures outside 50 to 650 °C count as those ends, and without graphite 9 of the 15 precursors didn't decompose below 650 °C. Most of the processes that grew the metal burn the ligands of Ru, Rh or Ir, and none confirms the model's growth from a chloride, or of a silicide or an aluminide. The model also missed our pass mark on published processes for Co, Cu, Ni, Pt, W and four nitrides, with no silicide or aluminide among them. They were listed beforehand, but the model was then changed after runs on closely related cycles, and a few weren't calculated. In rev-vdW-DF2 it grew the metal in 13 of 15 that did (7 if every adsorbate crowds every other, and 4 in RPBE), though two of those were only a Cu precursor's own decomposition. The count stayed at 13 until more of nitrogen's steps were added, which made it 14, but that came after these results had been seen, so the gain is no test. It grew the metal in just 2 of 12 more that had been set aside as poorer tests. It grew a conducting nitride in 2 of 10 that did, and only from 450 °C. Of 28 that gave an oxide, another nitride or nothing, it wrongly grew the conductor in 11 (4 with that crowding), and nothing in 14. With O₂ or O₃ as the only co-reactant, all 12 processes of Co, Cu, Ni and W really gave oxides, but it gave the metal in 7. It was off by a mean 122 K (23% of the absolute temperature; +89 K with its sign) in 11 lowest reported temperatures of growth, most of all on the nitrides, against 79 K for guessing their median. In 11 temperatures of decomposition, many only bounds and none on Cu or Ni, it was off by 264 K (51%; +264 K), or 135 K (26%; +84 K) with graphite, against 66 K. Those figures count as 650 °C the 2 that didn't grow below that, and the 7 that didn't decompose (1 with graphite)."], "members": [{"member": "Al(C2H5)3", "note": "Any metal from the precursor by itself grows at this compound face's rates, though it would soon cover the face, so such growth may be false. The precursor's carbon has no sink in the model's main runs, so any that stays shuts the face, and limits the growth by assumption. A lack of deposition by the precursor alone, or a window's upper end, is therefore no sign that it's stable. In the other limit, if its carbon can also become graphite with no barrier, which may be too easy, the precursor alone still stops up to 650 °C in rev-vdW-DF2. Other residues, or fragments that don't reach bare C, can still shut the face, so that is no sign of stability either. Near or below the simulated amounts of N* and O*, DFT's layers rebuild the face or react, so their saturation is unsure, and a real face may go on reacting.", "rev-vdW-DF2": 0.0, "r²SCAN+rVV10": 0.0, "optB88-vdW": 0.0, "RPBE": 0.0}, {"member": "Al(CH3)2Cl and then H2", "note": "Any metal from the precursor by itself grows at this compound face's rates, though it would soon cover the face, so such growth may be false. The precursor's carbon has no sink in the model's main runs, so any that stays shuts the face, and limits the growth by assumption. A lack of deposition by the precursor alone, or a window's upper end, is therefore no sign that it's stable. In the other limit, if its carbon can also become graphite with no barrier, which may be too easy, the precursor alone still stops up to 650 °C in rev-vdW-DF2. Other residues, or fragments that don't reach bare C, can still shut the face, so that is no sign of stability either. At 275 °C in optB88-vdW the cycles don't settle, but swing, and their mean is given. Such swings need the model's uniform layer, and may not be real. Near or below the simulated amounts of N*, DFT's layers rebuild the face or react, so their saturation is unsure, and a real face may go on reacting.", "rev-vdW-DF2": 0.0, "r²SCAN+rVV10": 0.0, "optB88-vdW": 0.0}, {"member": "Al(CH3)3", "note": "Any metal from the precursor by itself grows at this compound face's rates, though it would soon cover the face, so such growth may be false. The precursor's carbon has no sink in the model's main runs, so any that stays shuts the face, and limits the growth by assumption. A lack of deposition by the precursor alone, or a window's upper end, is therefore no sign that it's stable. In the other limit, if its carbon can also become graphite with no barrier, which may be too easy, the precursor alone still stops up to 650 °C in rev-vdW-DF2. Other residues, or fragments that don't reach bare C, can still shut the face, so that is no sign of stability either. Growth counts as self-limited at 275 to 300 °C in RPBE, though it's unlimited at a lower temperature. Only thresholds tell the two apart, so it may still rise in step with the dose. At 275 °C in rev-vdW-DF2; 275 °C in optB88-vdW the cycles don't settle, but swing, and their mean is given. Such swings need the model's uniform layer, and may not be real. Near or below the simulated amounts of N*, DFT's layers rebuild the face or react, so their saturation is unsure, and a real face may go on reacting.", "rev-vdW-DF2": 0.0, "r²SCAN+rVV10": 0.0, "optB88-vdW": 0.0, "RPBE": 0.0}, {"member": "Al(CH3)3 and then H2", "note": "Any metal from the precursor by itself grows at this compound face's rates, though it would soon cover the face, so such growth may be false. The precursor's carbon has no sink in the model's main runs, so any that stays shuts the face, and limits the growth by assumption. A lack of deposition by the precursor alone, or a window's upper end, is therefore no sign that it's stable. In the other limit, if its carbon can also become graphite with no barrier, which may be too easy, the precursor alone still stops up to 650 °C in rev-vdW-DF2. Other residues, or fragments that don't reach bare C, can still shut the face, so that is no sign of stability either. Growth counts as self-limited at 225 to 300 °C in RPBE, though it's unlimited at a lower temperature. Only thresholds tell the two apart, so it may still rise in step with the dose. At 275 °C in rev-vdW-DF2; 350 to 375 °C in r²SCAN+rVV10 the cycles don't settle, but swing, and their mean is given. Such swings need the model's uniform layer, and may not be real. In rev-vdW-DF2 at 350 to 400 °C a dose converts or removes nearly all of the main solid in the one layer within reach, so with a deeper reach it might go on. Near or below the simulated amounts of N*, DFT's layers rebuild the face or react, so their saturation is unsure, and a real face may go on reacting.", "rev-vdW-DF2": 0.0, "r²SCAN+rVV10": 0.0, "optB88-vdW": 0.0, "RPBE": 0.0}, {"member": "Al(CH3CH(CH2)CH3)3", "note": "Any metal from the precursor by itself grows at this compound face's rates, though it would soon cover the face, so such growth may be false. The precursor's carbon has no sink in the model's main runs, so any that stays shuts the face, and limits the growth by assumption. A lack of deposition by the precursor alone, or a window's upper end, is therefore no sign that it's stable. In the other limit, if its carbon can also become graphite with no barrier, which may be too easy, the precursor alone still stops up to 650 °C in rev-vdW-DF2. Other residues, or fragments that don't reach bare C, can still shut the face, so that is no sign of stability either. Near or below the simulated amounts of N* and O*, DFT's layers rebuild the face or react, so their saturation is unsure, and a real face may go on reacting.", "rev-vdW-DF2": 0.0, "r²SCAN+rVV10": 0.0, "optB88-vdW": 0.0, "RPBE": 0.0}, {"member": "Al(N(CH3)2)3 and then H2", "note": "Any metal from the precursor by itself grows at this compound face's rates, though it would soon cover the face, so such growth may be false. The precursor's carbon has no sink in the model's main runs, so any that stays shuts the face, and limits the growth by assumption. A lack of deposition by the precursor alone, or a window's upper end, is therefore no sign that it's stable. In the other limit, if its carbon can also become graphite with no barrier, which may be too easy, the precursor alone still stops up to 650 °C in rev-vdW-DF2. Other residues, or fragments that don't reach bare C, can still shut the face, so that is no sign of stability either. Near or below the simulated amounts of N* and O*, DFT's layers rebuild the face or react, so their saturation is unsure, and a real face may go on reacting.", "rev-vdW-DF2": 0.0, "r²SCAN+rVV10": 0.0, "optB88-vdW": 0.0, "RPBE": 0.0}, {"member": "AlCl3 and then H2", "note": "Any metal from the precursor by itself grows at this compound face's rates, though it would soon cover the face, so such growth may be false. The precursor's carbon has no sink in the model's main runs, so any that stays shuts the face, and limits the growth by assumption. A lack of deposition by the precursor alone, or a window's upper end, is therefore no sign that it's stable. In the other limit, if its carbon can also become graphite with no barrier, which may be too easy, the precursor alone still stops up to 650 °C in rev-vdW-DF2. Other residues, or fragments that don't reach bare C, can still shut the face, so that is no sign of stability either. Growth counts as self-limited at 500 to 525 °C in RPBE, but may not be saturated, since at up to 100 K less the deposit rises steeply with a longer dose. Near or below the simulated amounts of N*, DFT's layers rebuild the face or react, so their saturation is unsure, and a real face may go on reacting.", "rev-vdW-DF2": 0.0, "r²SCAN+rVV10": 0.0, "optB88-vdW": 0.0, "RPBE": 0.0}, {"member": "AlH(CH3)2", "note": "Any metal from the precursor by itself grows at this compound face's rates, though it would soon cover the face, so such growth may be false. The precursor's carbon has no sink in the model's main runs, so any that stays shuts the face, and limits the growth by assumption. A lack of deposition by the precursor alone, or a window's upper end, is therefore no sign that it's stable. In the other limit, if its carbon can also become graphite with no barrier, which may be too easy, the precursor alone still stops up to 650 °C in rev-vdW-DF2. Other residues, or fragments that don't reach bare C, can still shut the face, so that is no sign of stability either. Growth counts as self-limited at 275 °C in RPBE, though it's unlimited at a lower temperature. Only thresholds tell the two apart, so it may still rise in step with the dose. Near or below the simulated amounts of N*, DFT's layers rebuild the face or react, so their saturation is unsure, and a real face may go on reacting.", "rev-vdW-DF2": 0.0, "r²SCAN+rVV10": 0.0, "optB88-vdW": 0.0, "RPBE": 0.0}, {"member": "AlH3(N(CH3)3)", "note": "Any metal from the precursor by itself grows at this compound face's rates, though it would soon cover the face, so such growth may be false. The precursor's carbon has no sink in the model's main runs, so any that stays shuts the face, and limits the growth by assumption. A lack of deposition by the precursor alone, or a window's upper end, is therefore no sign that it's stable. In the other limit, if its carbon can also become graphite with no barrier, which may be too easy, the precursor alone still stops up to 650 °C in rev-vdW-DF2. Other residues, or fragments that don't reach bare C, can still shut the face, so that is no sign of stability either. At 375 °C in RPBE the cycles don't settle, but swing, and their mean is given. Such swings need the model's uniform layer, and may not be real. In rev-vdW-DF2 at 400 °C a dose converts or removes nearly all of the main solid in the one layer within reach, so with a deeper reach it might go on. Near or below the simulated amounts of N* and O*, DFT's layers rebuild the face or react, so their saturation is unsure, and a real face may go on reacting.", "rev-vdW-DF2": 0.0, "r²SCAN+rVV10": 0.0, "optB88-vdW": 0.0, "RPBE": 0.0}, {"member": "AlI3 and then H2", "note": "Any metal from the precursor by itself grows at this compound face's rates, though it would soon cover the face, so such growth may be false. The precursor's carbon has no sink in the model's main runs, so any that stays shuts the face, and limits the growth by assumption. A lack of deposition by the precursor alone, or a window's upper end, is therefore no sign that it's stable. In the other limit, if its carbon can also become graphite with no barrier, which may be too easy, the precursor alone still stops up to 650 °C in rev-vdW-DF2. Other residues, or fragments that don't reach bare C, can still shut the face, so that is no sign of stability either. Near or below the simulated amounts of N*, DFT's layers rebuild the face or react, so their saturation is unsure, and a real face may go on reacting.", "rev-vdW-DF2": 0.0, "r²SCAN+rVV10": 0.0, "optB88-vdW": 0.0, "RPBE": 0.0}]}]}